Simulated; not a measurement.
{"film": "amorphous In–Ga–Zn oxide (In:Ga:Zn = 2:2:1)", "defect": "an added H₂ molecule", "series": "H₂ molecules in amorphous In–Ga–Zn oxide (In:Ga:Zn = 2:2:1), from site to site", "method": "Plane-wave PAW DFT in our DFT code, at the one k-point (¼, ¼, ¼) and at the film's own fixed lattice. r²SCAN found the structures, with the middle of a smooth cutoff at 330 eV in the searches and then at 540 eV. HSE06, DD-PBE0 and HISS are single points at those structures, at 510 eV. DD-PBE0 has 1/ε∞ = 0.278 of exact exchange, by the film's calculated ε∞, and HISS is a double range-separated hybrid. An even number of electrons was relaxed without spin, and then tested for a lower magnetic state in r²SCAN, but in the hybrids only at saddles with a narrow gap. \"HSE06, relaxed\" is no single point, but has each structure converged again in HSE06. At each charge DFT relaxed starting structures about the site, and for a full shell that stayed there a learned potential proposed more. The lowest form at the site was taken, which needn't be the lowest in the cell. Where hops were searched, it then settled, step by step, into any lower minimum that it reaches with its electrons kept, either over less than 0.2 eV or, if that minimum is no hop away, by a way no higher than its lowest hop. Values are for the settled form unless they say otherwise. Only intact H₂ was searched, and a split pair may lie lower. Its turning is treated as a harmonic vibration, which is crude in a wide void. A hop moves an O or H by over 1.5 Å to another site, or changes what an H is bonded to. It keeps any trapped electrons at every minimum and saddle on its way, and in r²SCAN has a barrier back of at least 0.15 eV. Its barrier is r²SCAN's highest saddle over the start, with no zero-point energy or correction for images. Where it has several, those within 0.1 eV of that one were tested too, and some lower ones, as where its prefactor is large. Its rate adds the waiting time over any of them that lengthens the wait by a quarter or more in some method. An untested one may still be the slowest. A rate is along that one way, and counts no time in any minimum but the start. A hop's end may fall further. A single hop may be undone, so these aren't the activation energies of diffusion. Climbing-image nudged elastic bands (NEBs) ran towards the likeliest neighbouring minima. A saddle was sought at each hump, and any that converged was relaxed down both sides, until saddles, or NEBs with no hump, joined the two ends, or a few rounds had run. The lowest hops found are given, with each sort of end in turn. Rates are from harmonic transition-state theory with quantum modes and no thermal expansion, times Skodje and Truhlar's tunnelling factor for a parabolic barrier. A prefactor is one saddle's rate divided by exp(−barrier/kT), so it includes the zero-point energy, which the barrier leaves out. Every method's rate has r²SCAN's prefactor, in which any other mode within 15 cm⁻¹ of zero counts as 15. The modes are the whole cell's, at the lower cutoff. Structures and charges are r²SCAN's. In, Ga and Zn count as bonded to O within 2.65, 2.35 and 2.5 Å, and to H within 2.45, 2.2 and 2.25. A bond to O is broken or made if it passes that by 0.15 Å on both sides. Coordinates are in Å from the O, the vacant site, the H or the middle of two H.", "film's_making": "The film is modelled by 8 cubic, periodic and stoichiometric cells of 168 atoms, with no surface and no hydrogen of their own. A learned potential cooled each from a melt, at 10 K/ps from 1,900 to 700 K, at no pressure. r²SCAN relaxed the cells to zero pressure, though a cube keeps a shear stress of about 1 GPa, and aged them: it put a vacancy (neutral, and +2) or a proton at each O, or a hydride beside each metal atom, relaxed, undid that and relaxed again, and kept any form that was over 0.04 eV lower with no O–O or metal–metal bond. A wider search can still find lower ones. A sputtered or ALD film isn't made so, and its structure may differ.", "known_errors": "At 34 sites r²SCAN's search was repeated with twice the effort and another seed. Of their 50 lowest barriers, 37 stayed within 0.05 eV. The rest moved by a median of 24%, and three several-fold, mostly as the defect began in another form. At the full cutoff and with opposite finite differences, 12 hops' r²SCAN prefactors moved by 0.08 of a decade (root mean square; 20%), but the harmonic approximation itself wasn't tested. Converged again in cells eight times as large, in r²SCAN at the lower cutoff, 61 barriers moved by 0.10 eV (root mean square; 12% of their mean), and most where the defect rearranges the film widely. Nine more had saddles whose filled level lay over r²SCAN's conduction edge or within 0.3 eV of it, and at least four of those ionised. Even with their electrons kept at the defect, the nine fell by 25% on average (17% in HSE06 at those structures), and two by over 75%. At the same structures, 31 r²SCAN barriers differed in VASP by 0.05 eV (root mean square; 6%). Against the RPA at the same structures, 36 barriers of defects with H were on average 12% lower in r²SCAN, and 7 to 8% in HSE06 and DD-PBE0, while HISS's scattered by 12%. For 24 of bare vacancies, the root mean square difference was 5% in HSE06 and DD-PBE0, 10% in r²SCAN and 14% in HISS.", "lab_check": "We found no measured barrier or rate that is known to be this defect's, so these values are unchecked. Models of films' anneals and transistors' drift that were built on like calculations have missed their tests against measurements.", "cell": {"atoms": "In28 Ga28 Zn14 O98", "side_Å": 12.98, "film's_density_g/cm³": 5.88}, "site": "cell 8, site 142, an O that was chosen beside its cell's widest void", "charges": [{"charge": "0", "start": {"hydrogen_is": "H₂", "hydrogen": [{"nearest_O_Å": 2.314, "other_H_Å": 0.748, "Bader_charge_e": 0.0}, {"nearest_O_Å": 2.278, "other_H_Å": 0.748, "Bader_charge_e": -0.01}]}, "search": "33 relaxations at neighbouring places, 30 NEBs and 39 saddles", "hops": [{"hop": "H₂ moves to another place", "saddles_on_the_way": 1, "H_moves_Å": [3.15, 3.24], "film's_change": {"furthest_move": "O by 0.07 Å"}, "saddle": {"its_unstable_mode_moves_most": "H", "hydrogen": [{"nearest_O_Å": 2.116, "other_H_Å": 0.743, "Bader_charge_e": 0.07}, {"nearest_O_Å": 2.261, "other_H_Å": 0.743, "Bader_charge_e": -0.07}], "atoms_within_3.5_Å_of_the_moving_H_xyz": "H 0.00 0.00 0.00; H 0.24 -0.09 0.70; O 1.00 1.79 -0.52; O 0.04 -1.15 -1.86; O -0.29 -2.31 1.04; Ga -1.44 -1.11 1.85; O -1.00 0.59 2.46; In 1.14 -2.47 -0.60; In 2.80 0.93 -1.03; Ga -1.62 2.18 1.64; O 2.86 -1.24 -0.64; O -2.93 -1.36 0.84; O -2.50 2.30 0.06; Ga -1.57 -1.37 -2.79", "imaginary_wavenumber_cm⁻¹": 361}, "end": {"hydrogen_is": "H₂", "hydrogen": [{"nearest_O_Å": 2.235, "other_H_Å": 0.746, "Bader_charge_e": -0.06}, {"nearest_O_Å": 2.229, "other_H_Å": 0.746, "Bader_charge_e": 0.05}]}, "end_over_the_start_eV": {"r²SCAN": 0.18, "HSE06": 0.15, "DD-PBE0": 0.15, "HISS": 0.12, "HSE06, relaxed": 0.15}, "barrier_eV": {"r²SCAN": 0.6, "HSE06": 0.57, "DD-PBE0": 0.57, "HISS": 0.58, "HSE06, relaxed": 0.58}, "barrier's_range_across_methods": {"eV": 0.03, "percent_of_their_mean": 5}, "zero-point_change_eV": 0.01, "rates": {"100 °C": {"prefactor_THz": 7.6, "log10_of_the_rate_per_second": {"r²SCAN": 4.7, "HSE06": 5.1, "DD-PBE0": 5.1, "HISS": 5.1, "HSE06, relaxed": 5.1}, "range_in_decades": 0.4, "H's_rate_over_D's": 1.3}, "250 °C": {"prefactor_THz": 8.8, "log10_of_the_rate_per_second": {"r²SCAN": 7.1, "HSE06": 7.4, "DD-PBE0": 7.4, "HISS": 7.4, "HSE06, relaxed": 7.4}, "range_in_decades": 0.3, "H's_rate_over_D's": 1.3}, "400 °C": {"prefactor_THz": 9.4, "log10_of_the_rate_per_second": {"r²SCAN": 8.4, "HSE06": 8.7, "DD-PBE0": 8.7, "HISS": 8.7, "HSE06, relaxed": 8.7}, "range_in_decades": 0.2, "H's_rate_over_D's": 1.3}}}, {"hop": "H₂ moves to another place", "saddles_on_the_way": 1, "H_moves_Å": [3.49, 3.29], "film's_change": {"furthest_move": "O by 0.22 Å"}, "saddle": {"its_unstable_mode_moves_most": "H", "hydrogen": [{"nearest_O_Å": 2.008, "its_metals": "Zn at 1.97 Å (4 O)", "other_H_Å": 0.755, "Bader_charge_e": 0.0}, {"nearest_O_Å": 1.919, "its_metals": "Zn at 2.05 Å (4 O)", "other_H_Å": 0.755, "Bader_charge_e": -0.01}], "atoms_within_3.5_Å_of_the_moving_H_xyz": "H 0.00 0.00 0.00; H -0.14 0.63 0.38; O -0.89 -1.63 -0.49; Zn 1.52 1.30 -0.43; O 0.24 0.99 -2.11; Ga -2.13 -1.13 0.79; O 1.14 1.68 1.52; O -1.40 -0.10 2.15; In -1.51 -0.20 -2.08; Ga 0.59 -2.64 -0.04; O -2.78 0.18 -0.37; In 0.68 0.05 2.79; O 2.21 -1.99 -0.57; O 0.45 -2.82 1.79; O 3.39 0.55 -0.42", "imaginary_wavenumber_cm⁻¹": 175}, "end": {"hydrogen_is": "H₂", "hydrogen": [{"nearest_O_Å": 1.881, "its_metals": "Zn at 2.07 Å (4 O)", "other_H_Å": 0.76, "Bader_charge_e": 0.09}, {"nearest_O_Å": 2.28, "its_metals": "Zn at 1.94 Å (4 O)", "other_H_Å": 0.76, "Bader_charge_e": -0.1}]}, "end_over_the_start_eV": {"r²SCAN": 0.74, "HSE06": 0.67, "DD-PBE0": 0.65, "HISS": 0.59, "HSE06, relaxed": 0.68}, "barrier_eV": {"r²SCAN": 0.97, "HSE06": 0.91, "DD-PBE0": 0.9, "HISS": 0.87, "HSE06, relaxed": 0.92}, "barrier's_range_across_methods": {"eV": 0.1, "percent_of_their_mean": 11}, "zero-point_change_eV": 0.07, "rates": {"100 °C": {"prefactor_THz": 0.19, "log10_of_the_rate_per_second": {"r²SCAN": -1.8, "HSE06": -1.0, "DD-PBE0": -0.8, "HISS": -0.4, "HSE06, relaxed": -1.2}, "range_in_decades": 1.4, "H's_rate_over_D's": 1.0}, "250 °C": {"prefactor_THz": 0.28, "log10_of_the_rate_per_second": {"r²SCAN": 2.1, "HSE06": 2.7, "DD-PBE0": 2.8, "HISS": 3.1, "HSE06, relaxed": 2.6}, "range_in_decades": 1.0, "H's_rate_over_D's": 1.2}, "400 °C": {"prefactor_THz": 0.33, "log10_of_the_rate_per_second": {"r²SCAN": 4.2, "HSE06": 4.7, "DD-PBE0": 4.8, "HISS": 5.0, "HSE06, relaxed": 4.6}, "range_in_decades": 0.8, "H's_rate_over_D's": 1.2}}}, {"hop": "from H₂ to one H on metal and a hydroxyl", "saddles_on_the_way": 1, "H_moves_Å": [1.06, 1.36], "film's_change": {"furthest_move": "O by 0.61 Å", "move_over_0.5_Å": "2 O and 1 Zn", "bonds_broken": "1 Zn–O", "bonds_made": "1 Zn–O"}, "saddle": {"its_unstable_mode_moves_most": "H", "hydrogen": [{"nearest_O_Å": 2.234, "its_metals": "In at 2.42 Å (5 O), In at 2.45 Å (5 O)", "other_H_Å": 1.113, "Bader_charge_e": -0.46}, {"nearest_O_Å": 1.167, "next_O_Å": 2.9, "between_those_O_Å": 2.88, "nearest_O's_metals": "Ga at 1.90 Å (4 O), Zn at 2.06 Å (4 O), In at 2.39 Å (6 O)", "other_H_Å": 1.113, "Bader_charge_e": 0.43}], "atoms_within_3.5_Å_of_the_moving_H_xyz": "H 0.00 0.00 0.00; H -0.55 0.75 -0.61; O 0.87 -0.43 0.64; Ga 0.85 1.28 1.49; Zn 1.79 -0.84 -1.16; O -1.31 -2.08 1.55; O 0.49 -1.07 -2.68; O 2.13 0.98 -1.79; O 0.81 2.80 0.46; O -0.64 1.36 2.56; In 0.29 1.10 -2.88; In 0.76 -2.32 2.09; In -0.83 3.12 -1.02; O -2.72 -1.82 -1.03", "imaginary_wavenumber_cm⁻¹": 984}, "end": {"hydrogen_is": "one H on metal and a hydroxyl", "hydrogen": [{"nearest_O_Å": 2.453, "its_metals": "In at 1.93 Å (5 O), In at 2.21 Å (5 O)", "other_H_Å": 2.451, "Bader_charge_e": -0.48}, {"nearest_O_Å": 0.981, "next_O_Å": 1.96, "between_those_O_Å": 2.72, "nearest_O's_metals": "Ga at 1.93 Å (4 O), Zn at 2.08 Å (4 O), In at 2.57 Å (6 O)", "other_H_Å": 2.451, "Bader_charge_e": 0.61}]}, "end_over_the_start_eV": {"r²SCAN": 0.69, "HSE06": 0.62, "DD-PBE0": 0.63, "HISS": 0.74, "HSE06, relaxed": 0.63}, "barrier_eV": {"r²SCAN": 1.11, "HSE06": 1.12, "DD-PBE0": 1.15, "HISS": 1.31, "HSE06, relaxed": 1.13}, "barrier's_range_across_methods": {"eV": 0.2, "percent_of_their_mean": 17}, "zero-point_change_eV": -0.09, "rates": {"100 °C": {"prefactor_THz": 140.0, "log10_of_the_rate_per_second": {"r²SCAN": -0.8, "HSE06": -1.0, "DD-PBE0": -1.3, "HISS": -3.5, "HSE06, relaxed": -1.1}, "range_in_decades": 2.7, "H's_rate_over_D's": 4.3}, "250 °C": {"prefactor_THz": 43.0, "log10_of_the_rate_per_second": {"r²SCAN": 3.0, "HSE06": 2.9, "DD-PBE0": 2.6, "HISS": 1.0, "HSE06, relaxed": 2.7}, "range_in_decades": 2.0, "H's_rate_over_D's": 3.0}, "400 °C": {"prefactor_THz": 23.0, "log10_of_the_rate_per_second": {"r²SCAN": 5.1, "HSE06": 5.0, "DD-PBE0": 4.8, "HISS": 3.6, "HSE06, relaxed": 4.9}, "range_in_decades": 1.5, "H's_rate_over_D's": 2.5}}}]}], "note_on_the_runs": "A run of rough relaxations has up to four, with the time of all and the steps of the longest.", "run_times": ["rough r²SCAN relaxations of a search, in our DFT code, 9 runs (170 atoms): 117 to 702 s each on 8 vCPUs (AMD EPYC).", "rough r²SCAN bands, with their saddles and descents, in our DFT code, 30 runs (170 atoms): 157 to 2,332 s each on 8 vCPUs (AMD EPYC).", "r²SCAN saddle search and single point, in our DFT code, 3 runs (170 atoms): 234 to 317 s each on 8 vCPUs (AMD EPYC).", "single points in HSE06, DD-PBE0, HISS, with the search for lower states, in our DFT code, 6 runs (170 atoms): 38 to 61 s each on one H200.", "HSE06 saddle search and single point, in our DFT code, 3 runs (170 atoms): 29 to 36 s each on one H200.", "r²SCAN relaxation and single point, in our DFT code, 3 runs (170 atoms): 149 to 266 s each on 8 vCPUs (AMD EPYC).", "HSE06 relaxation and single point, in our DFT code, 3 runs (170 atoms): 22 to 27 s each on one H200.", "the whole cell's rough r²SCAN force constants, by finite differences, in our DFT code, 4 runs (170 atoms): 197 to 237 s each on one H200."]}